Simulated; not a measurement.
{"formula": "NiBi3", "space_group": "Im-3", "property": "Bader charges", "method": {"name": "r²SCAN+rVV10, with Bader's analysis of the density", "program": "our DFT code", "known_error": "In our tests on over 100 crystals, our DFT code's and VASP's mean charges of an element differed by 0.01 e in the median, and by about 0.3 e at most, in perchlorates, where our DFT code's match a calculation with all the electrons."}, "notes": ["A Bader charge is not an oxidation state: in a salt it's usually smaller, and in an alloy it also counts how the atoms share the space.", "Our own script averages the atoms' charges, and gives any maximum of the density on a bond between two like atoms of a non-metal or metalloid to those atoms.", "Electrons between the atoms, as in an electride, count as an atom's unless the density has a maximum there.", "The values leave out spin–orbit coupling."], "structure": {"cell": {"a": 9.532}, "sites": [["Ni", "8c", 0.25, 0.25, 0.25], ["Bi", "24g", 0, 0.1617, 0.33]], "relaxed_in": "r²SCAN+rVV10", "starting_structure": "a guess, made by putting other elements into another crystal's structure, and relaxing or resizing it with learned potentials"}, "values": {"mean_charges_e": {"Ni": -0.26, "Bi": 0.09}, "mean_basin_volumes_Å3": {"Ni": 14.8, "Bi": 31.1}}, "ground_state": {"method": "r²SCAN+rVV10", "program": "our DFT code", "energy_above_hull_meV_per_atom": 15, "magnetic_order": "none"}, "run_times": {"this_property": ["Our DFT code, r²SCAN+rVV10 single point with Bader charges (16 atoms, 6×6×6 k-mesh): 17 s on 16 vCPUs (Intel Xeon)."]}}